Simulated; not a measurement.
{"series": "Thermal ALD on HfSi(210) from Hf(N(CH3)2)4", "what_changes": "the co-reactant", "about": "These values are gathered from the members' own records, and the series may have further members that aren't given here. A pair of members is compared in the methods that have both. The methods disagree on it if two put it in opposite orders, each by more than any stated margin, and it's otherwise too close to tell if one is within that margin. Signs are counted likewise. A percentage is null where the mean size is within the margin. Agreement between methods doesn't show that they're right.", "quantities": [{"quantity": "the lowest temperature at which the film grows, limited or not, in K", "methods_and_checks": ["Our own mean-field simulations of thermal ALD on one face of the film, every 25 °C from 50 to 650 °C, with rate constants from plane-wave DFT: rev-vdW-DF2's structures and vibrations, and each functional's single points. Doses are 10 Pa of the precursor for 2 s and 100 Pa of each co-reactant for 10 s. optB88-vdW is close kin to rev-vdW-DF2, and RPBE has no dispersion, which can give a molecule a false barrier to landing. The model has only the film's own surface and buries free carbon only where a quantity says so, so it can miss the decomposition that ends a real window. It assumes that by-products never return, so that an uphill cycle can run, that a dose of Si or B limits itself, and that just one layer of a compound film can react in a cycle, and mixes freely. It also assumes that H and a co-reactant's own species don't crowd the precursor's, though in DFT's layers they do. Many windows rest on that, so a note gives rev-vdW-DF2's value with shared crowding where it differs. Each cycle has its own list of steps, whose choice can change a carbon-bearing precursor's growth hundreds of times, and decide whether there is any. A full layer can jam, since a step's products need their whole size in it, which can give a false lack of growth. Growth can be very sensitive to those sizes: making one residue 7% smaller cut one cycle's a hundredfold, and giving fragments that differ only in H their own sizes, in place of one, moved some onsets by over 200 K, in several functionals alike. Growth counts as the film's where it's near its composition, the precursor doesn't go on depositing with its residues, and no one foreign solid stays favoured, with over one atom a nm² of its foreign elements on the face, through all the doses (in unlimited growth, the precursor's) of the last cycle, or of most of the last ones where they swing. One usually is after some dose, so a real film may be impure. Growth doesn't count as self-limited where a longer dose of the precursor, or of a co-reactant with Al or Zn, was found to raise the deposit steeply, to several layers. All four functionals put every checked deposition from a halide, a carbonyl or RuO4 too far uphill, by about half of its enthalpy's mean size, so a lack of growth, or etching, may be false even where they agree. This model missed our pass mark against published processes (70% of each outcome right, and temperatures within 50 K, better than guessing their median and 75% in order). So did an earlier version, whose cases guided its changes. It ran at its own doses, on flat faces, and is fitted to no case, but wasn't built blind to any. Growth counted, self-limited or not, at any temperature that the paper tried, unless one foreign solid stayed favoured. The figures are rev-vdW-DF2's. Its new cases are too few for a pass. Of 6 processes that grew the metal, it grew it in 3, but all of those are just old cases with one more dose. In 6 that grew an oxide or a nitride, it grew no metal, but nothing else either. For 7 precursors, its temperatures of decomposition were a mean 219 K from the published ones (42% of the absolute temperature; +162 K with its sign), or 120 K (23%; +40 K) if their carbon can become graphite, against 85 K for guessing their median. Many of the published ones are only upper bounds, and one is disputed. On the old cases, which are no test of the changes, it grew the metal in 19 of the 24 that did (RPBE in 4, and rev-vdW-DF2 in 2 if every adsorbate crowds every other), and wrongly in 3 of the 11 that didn't. It was off by 78 K (16%; +58 K) in 18 lowest reported temperatures of growth, against 47 K for guessing, and by 267 K (50%; +255 K) in 8 of decomposition, or 126 K (24%; +37 K) with graphite, against 86 K. Temperatures outside 50 to 650 °C count as those ends, and without graphite 9 of the 15 precursors didn't decompose below 650 °C. Most of the processes that grew the metal burn the ligands of Ru, Rh or Ir, and none confirms the model's growth from a chloride, or of a silicide or an aluminide. The model also missed our pass mark on published processes for Co, Cu, Ni, Pt, W and four nitrides, with no silicide or aluminide among them. They were listed beforehand, but the model was then changed after runs on closely related cycles, and a few weren't calculated. In rev-vdW-DF2 it grew the metal in 13 of 15 that did (7 if every adsorbate crowds every other, and 4 in RPBE), though two of those were only a Cu precursor's own decomposition. The count stayed at 13 until more of nitrogen's steps were added, which made it 14, but that came after these results had been seen, so the gain is no test. It grew the metal in just 2 of 12 more that had been set aside as poorer tests. It grew a conducting nitride in 2 of 10 that did, and only from 450 °C. Of 28 that gave an oxide, another nitride or nothing, it wrongly grew the conductor in 11 (4 with that crowding), and nothing in 14. With O₂ or O₃ as the only co-reactant, all 12 processes of Co, Cu, Ni and W really gave oxides, but it gave the metal in 7. It was off by a mean 122 K (23% of the absolute temperature; +89 K with its sign) in 11 lowest reported temperatures of growth, most of all on the nitrides, against 79 K for guessing their median. In 11 temperatures of decomposition, many only bounds and none on Cu or Ni, it was off by 264 K (51%; +264 K), or 135 K (26%; +84 K) with graphite, against 66 K. Those figures count as 650 °C the 2 that didn't grow below that, and the 7 that didn't decompose (1 with graphite)."], "members": [{"member": "Si2Cl6 and then H2", "note": "None up to 923 K in rev-vdW-DF2, optB88-vdW and RPBE. The cycles already deposit from 648 K in rev-vdW-DF2 (solid HfN) and 723 K in r²SCAN+rVV10 (solid HfN), and only the favouring of that solid keeps this from counting. How much of it would form wasn't calculated. At 650 °C in r²SCAN+rVV10 the deposit's ratio of Si to Hf is over an eighth off 1, so some or all of it is another silicide or the metal, though it counts as HfSi. Any metal from the precursor by itself grows at this compound face's rates, though it would soon cover the face, so such growth may be false. The precursor's carbon has no sink in the model's main runs, so any that stays shuts the face, and limits the growth by assumption. A lack of deposition by the precursor alone, or a window's upper end, is therefore no sign that it's stable. In the other limit, if its carbon can also become graphite with no barrier, which may be too easy, the precursor alone first goes on depositing at 250 °C in rev-vdW-DF2. Only bare C atoms and chains become graphite, so any other fragments can jam the face, and delay that by over 100 K. Near or below the simulated amounts of N*, DFT's layers rebuild the face or react, so their saturation is unsure, and a real face may go on reacting.", "r²SCAN+rVV10": 923.0}, {"member": "Si2H6", "note": "None up to 923 K in rev-vdW-DF2, r²SCAN+rVV10, optB88-vdW and RPBE. Any metal from the precursor by itself grows at this compound face's rates, though it would soon cover the face, so such growth may be false. The precursor's carbon has no sink in the model's main runs, so any that stays shuts the face, and limits the growth by assumption. A lack of deposition by the precursor alone, or a window's upper end, is therefore no sign that it's stable. In the other limit, if its carbon can also become graphite with no barrier, which may be too easy, the precursor alone first goes on depositing at 250 °C in rev-vdW-DF2. Only bare C atoms and chains become graphite, so any other fragments can jam the face, and delay that by over 100 K."}, {"member": "Si3H8", "note": "None up to 923 K in rev-vdW-DF2, r²SCAN+rVV10, optB88-vdW and RPBE. Any metal from the precursor by itself grows at this compound face's rates, though it would soon cover the face, so such growth may be false. The precursor's carbon has no sink in the model's main runs, so any that stays shuts the face, and limits the growth by assumption. A lack of deposition by the precursor alone, or a window's upper end, is therefore no sign that it's stable. In the other limit, if its carbon can also become graphite with no barrier, which may be too easy, the precursor alone first goes on depositing at 250 °C in rev-vdW-DF2. Only bare C atoms and chains become graphite, so any other fragments can jam the face, and delay that by over 100 K."}, {"member": "SiCl4 and then H2", "note": "None up to 923 K in optB88-vdW and RPBE. With shared crowding, none. The cycles already deposit from 723 K in rev-vdW-DF2 (solid HfN) and 723 K in r²SCAN+rVV10 (solid HfN), and only the favouring of that solid keeps this from counting. How much of it would form wasn't calculated. At 550 to 600 °C in rev-vdW-DF2; 625 to 650 °C in r²SCAN+rVV10 the deposit's ratio of Si to Hf is over an eighth off 1, so some or all of it is another silicide or the metal, though it counts as HfSi. Any metal from the precursor by itself grows at this compound face's rates, though it would soon cover the face, so such growth may be false. The precursor's carbon has no sink in the model's main runs, so any that stays shuts the face, and limits the growth by assumption. A lack of deposition by the precursor alone, or a window's upper end, is therefore no sign that it's stable. In the other limit, if its carbon can also become graphite with no barrier, which may be too easy, the precursor alone first goes on depositing at 250 °C in rev-vdW-DF2. Only bare C atoms and chains become graphite, so any other fragments can jam the face, and delay that by over 100 K. Growth counts as self-limited at 475 to 600 °C in optB88-vdW, though it's unlimited at a lower temperature. Only thresholds tell the two apart, so it may still rise in step with the dose. Near or below the simulated amounts of N*, DFT's layers rebuild the face or react, so their saturation is unsure, and a real face may go on reacting.", "rev-vdW-DF2": 823.0, "r²SCAN+rVV10": 898.0}, {"member": "SiH2Cl2", "note": "None up to 923 K in rev-vdW-DF2, r²SCAN+rVV10, optB88-vdW and RPBE. Any metal from the precursor by itself grows at this compound face's rates, though it would soon cover the face, so such growth may be false. The precursor's carbon has no sink in the model's main runs, so any that stays shuts the face, and limits the growth by assumption. A lack of deposition by the precursor alone, or a window's upper end, is therefore no sign that it's stable. In the other limit, if its carbon can also become graphite with no barrier, which may be too easy, the precursor alone first goes on depositing at 250 °C in rev-vdW-DF2. Only bare C atoms and chains become graphite, so any other fragments can jam the face, and delay that by over 100 K. "}, {"member": "SiH2I2", "note": "None up to 923 K in rev-vdW-DF2, r²SCAN+rVV10, optB88-vdW and RPBE. Any metal from the precursor by itself grows at this compound face's rates, though it would soon cover the face, so such growth may be false. The precursor's carbon has no sink in the model's main runs, so any that stays shuts the face, and limits the growth by assumption. A lack of deposition by the precursor alone, or a window's upper end, is therefore no sign that it's stable. In the other limit, if its carbon can also become graphite with no barrier, which may be too easy, the precursor alone first goes on depositing at 250 °C in rev-vdW-DF2. Only bare C atoms and chains become graphite, so any other fragments can jam the face, and delay that by over 100 K. Near or below the simulated amounts of N*, DFT's layers rebuild the face or react, so their saturation is unsure, and a real face may go on reacting."}, {"member": "SiH3CH3", "note": "None up to 923 K in rev-vdW-DF2, r²SCAN+rVV10, optB88-vdW and RPBE. Any metal from the precursor by itself grows at this compound face's rates, though it would soon cover the face, so such growth may be false. The precursor's carbon has no sink in the model's main runs, so any that stays shuts the face, and limits the growth by assumption. A lack of deposition by the precursor alone, or a window's upper end, is therefore no sign that it's stable. In the other limit, if its carbon can also become graphite with no barrier, which may be too easy, the precursor alone first goes on depositing at 250 °C in rev-vdW-DF2. Only bare C atoms and chains become graphite, so any other fragments can jam the face, and delay that by over 100 K."}, {"member": "SiH3Cl", "note": "None up to 923 K in rev-vdW-DF2, r²SCAN+rVV10, optB88-vdW and RPBE. Any metal from the precursor by itself grows at this compound face's rates, though it would soon cover the face, so such growth may be false. The precursor's carbon has no sink in the model's main runs, so any that stays shuts the face, and limits the growth by assumption. A lack of deposition by the precursor alone, or a window's upper end, is therefore no sign that it's stable. In the other limit, if its carbon can also become graphite with no barrier, which may be too easy, the precursor alone first goes on depositing at 250 °C in rev-vdW-DF2. Only bare C atoms and chains become graphite, so any other fragments can jam the face, and delay that by over 100 K. "}, {"member": "SiH3N(CH3)2", "note": "None up to 923 K in rev-vdW-DF2, r²SCAN+rVV10, optB88-vdW and RPBE. Any metal from the precursor by itself grows at this compound face's rates, though it would soon cover the face, so such growth may be false. The precursor's carbon has no sink in the model's main runs, so any that stays shuts the face, and limits the growth by assumption. A lack of deposition by the precursor alone, or a window's upper end, is therefore no sign that it's stable. In the other limit, if its carbon can also become graphite with no barrier, which may be too easy, the precursor alone first goes on depositing at 250 °C in rev-vdW-DF2. Only bare C atoms and chains become graphite, so any other fragments can jam the face, and delay that by over 100 K."}, {"member": "SiH4", "note": "None up to 923 K in rev-vdW-DF2, r²SCAN+rVV10, optB88-vdW and RPBE. Any metal from the precursor by itself grows at this compound face's rates, though it would soon cover the face, so such growth may be false. The precursor's carbon has no sink in the model's main runs, so any that stays shuts the face, and limits the growth by assumption. A lack of deposition by the precursor alone, or a window's upper end, is therefore no sign that it's stable. In the other limit, if its carbon can also become graphite with no barrier, which may be too easy, the precursor alone first goes on depositing at 250 °C in rev-vdW-DF2. Only bare C atoms and chains become graphite, so any other fragments can jam the face, and delay that by over 100 K."}, {"member": "SiH4 and then H2", "note": "None up to 923 K in rev-vdW-DF2, r²SCAN+rVV10, optB88-vdW and RPBE. Any metal from the precursor by itself grows at this compound face's rates, though it would soon cover the face, so such growth may be false. The precursor's carbon has no sink in the model's main runs, so any that stays shuts the face, and limits the growth by assumption. A lack of deposition by the precursor alone, or a window's upper end, is therefore no sign that it's stable. In the other limit, if its carbon can also become graphite with no barrier, which may be too easy, the precursor alone first goes on depositing at 250 °C in rev-vdW-DF2. Only bare C atoms and chains become graphite, so any other fragments can jam the face, and delay that by over 100 K. Growth counts as self-limited at 450 to 475 and 550 to 650 °C in optB88-vdW, though it's unlimited at a lower temperature. Only thresholds tell the two apart, so it may still rise in step with the dose. Near or below the simulated amounts of N*, DFT's layers rebuild the face or react, so their saturation is unsure, and a real face may go on reacting."}, {"member": "SiHCl3 and then H2", "note": "None up to 923 K in optB88-vdW and RPBE. With shared crowding, none. The cycles already deposit from 648 K in rev-vdW-DF2 (solid HfN) and 698 K in r²SCAN+rVV10 (solid HfN), and only the favouring of that solid keeps this from counting. How much of it would form wasn't calculated. At 550 to 650 °C in rev-vdW-DF2 the deposit's ratio of Si to Hf is over an eighth off 1, so some or all of it is another silicide or the metal, though it counts as HfSi. Any metal from the precursor by itself grows at this compound face's rates, though it would soon cover the face, so such growth may be false. The precursor's carbon has no sink in the model's main runs, so any that stays shuts the face, and limits the growth by assumption. A lack of deposition by the precursor alone, or a window's upper end, is therefore no sign that it's stable. In the other limit, if its carbon can also become graphite with no barrier, which may be too easy, the precursor alone first goes on depositing at 250 °C in rev-vdW-DF2. Only bare C atoms and chains become graphite, so any other fragments can jam the face, and delay that by over 100 K. Growth counts as self-limited at 425 to 650 °C in optB88-vdW, though it's unlimited at a lower temperature. Only thresholds tell the two apart, so it may still rise in step with the dose. Near or below the simulated amounts of N*, DFT's layers rebuild the face or react, so their saturation is unsure, and a real face may go on reacting.", "rev-vdW-DF2": 823.0, "r²SCAN+rVV10": 898.0}], "agreement": {"margin": 25.0, "rev-vdW-DF2 against r²SCAN+rVV10": {"on_each_member's_sign": {"agree": 2, "disagree": 0}, "on_each_pair's_order": {"agree": 0, "disagree": 0, "too_close_to_tell": 1}, "mean_difference": -75.0, "mean_absolute_difference_as_percent_of_the_mean_size": 8.4, "mean_absolute_difference_in_changes_between_members_as_percent_of_their_mean_size": null}}}, {"quantity": "the width of the film's window of self-limited growth up to 400 °C, in K (25 for each temperature in it)", "methods_and_checks": ["Our own mean-field simulations of thermal ALD on one face of the film, every 25 °C from 50 to 650 °C, with rate constants from plane-wave DFT: rev-vdW-DF2's structures and vibrations, and each functional's single points. Doses are 10 Pa of the precursor for 2 s and 100 Pa of each co-reactant for 10 s. optB88-vdW is close kin to rev-vdW-DF2, and RPBE has no dispersion, which can give a molecule a false barrier to landing. The model has only the film's own surface and buries free carbon only where a quantity says so, so it can miss the decomposition that ends a real window. It assumes that by-products never return, so that an uphill cycle can run, that a dose of Si or B limits itself, and that just one layer of a compound film can react in a cycle, and mixes freely. It also assumes that H and a co-reactant's own species don't crowd the precursor's, though in DFT's layers they do. Many windows rest on that, so a note gives rev-vdW-DF2's value with shared crowding where it differs. Each cycle has its own list of steps, whose choice can change a carbon-bearing precursor's growth hundreds of times, and decide whether there is any. A full layer can jam, since a step's products need their whole size in it, which can give a false lack of growth. Growth can be very sensitive to those sizes: making one residue 7% smaller cut one cycle's a hundredfold, and giving fragments that differ only in H their own sizes, in place of one, moved some onsets by over 200 K, in several functionals alike. Growth counts as the film's where it's near its composition, the precursor doesn't go on depositing with its residues, and no one foreign solid stays favoured, with over one atom a nm² of its foreign elements on the face, through all the doses (in unlimited growth, the precursor's) of the last cycle, or of most of the last ones where they swing. One usually is after some dose, so a real film may be impure. Growth doesn't count as self-limited where a longer dose of the precursor, or of a co-reactant with Al or Zn, was found to raise the deposit steeply, to several layers. All four functionals put every checked deposition from a halide, a carbonyl or RuO4 too far uphill, by about half of its enthalpy's mean size, so a lack of growth, or etching, may be false even where they agree. This model missed our pass mark against published processes (70% of each outcome right, and temperatures within 50 K, better than guessing their median and 75% in order). So did an earlier version, whose cases guided its changes. It ran at its own doses, on flat faces, and is fitted to no case, but wasn't built blind to any. Growth counted, self-limited or not, at any temperature that the paper tried, unless one foreign solid stayed favoured. The figures are rev-vdW-DF2's. Its new cases are too few for a pass. Of 6 processes that grew the metal, it grew it in 3, but all of those are just old cases with one more dose. In 6 that grew an oxide or a nitride, it grew no metal, but nothing else either. For 7 precursors, its temperatures of decomposition were a mean 219 K from the published ones (42% of the absolute temperature; +162 K with its sign), or 120 K (23%; +40 K) if their carbon can become graphite, against 85 K for guessing their median. Many of the published ones are only upper bounds, and one is disputed. On the old cases, which are no test of the changes, it grew the metal in 19 of the 24 that did (RPBE in 4, and rev-vdW-DF2 in 2 if every adsorbate crowds every other), and wrongly in 3 of the 11 that didn't. It was off by 78 K (16%; +58 K) in 18 lowest reported temperatures of growth, against 47 K for guessing, and by 267 K (50%; +255 K) in 8 of decomposition, or 126 K (24%; +37 K) with graphite, against 86 K. Temperatures outside 50 to 650 °C count as those ends, and without graphite 9 of the 15 precursors didn't decompose below 650 °C. Most of the processes that grew the metal burn the ligands of Ru, Rh or Ir, and none confirms the model's growth from a chloride, or of a silicide or an aluminide. The model also missed our pass mark on published processes for Co, Cu, Ni, Pt, W and four nitrides, with no silicide or aluminide among them. They were listed beforehand, but the model was then changed after runs on closely related cycles, and a few weren't calculated. In rev-vdW-DF2 it grew the metal in 13 of 15 that did (7 if every adsorbate crowds every other, and 4 in RPBE), though two of those were only a Cu precursor's own decomposition. The count stayed at 13 until more of nitrogen's steps were added, which made it 14, but that came after these results had been seen, so the gain is no test. It grew the metal in just 2 of 12 more that had been set aside as poorer tests. It grew a conducting nitride in 2 of 10 that did, and only from 450 °C. Of 28 that gave an oxide, another nitride or nothing, it wrongly grew the conductor in 11 (4 with that crowding), and nothing in 14. With O₂ or O₃ as the only co-reactant, all 12 processes of Co, Cu, Ni and W really gave oxides, but it gave the metal in 7. It was off by a mean 122 K (23% of the absolute temperature; +89 K with its sign) in 11 lowest reported temperatures of growth, most of all on the nitrides, against 79 K for guessing their median. In 11 temperatures of decomposition, many only bounds and none on Cu or Ni, it was off by 264 K (51%; +264 K), or 135 K (26%; +84 K) with graphite, against 66 K. Those figures count as 650 °C the 2 that didn't grow below that, and the 7 that didn't decompose (1 with graphite)."], "members": [{"member": "Si2Cl6 and then H2", "note": "At 650 °C in r²SCAN+rVV10 the deposit's ratio of Si to Hf is over an eighth off 1, so some or all of it is another silicide or the metal, though it counts as HfSi. Any metal from the precursor by itself grows at this compound face's rates, though it would soon cover the face, so such growth may be false. The precursor's carbon has no sink in the model's main runs, so any that stays shuts the face, and limits the growth by assumption. A lack of deposition by the precursor alone, or a window's upper end, is therefore no sign that it's stable. In the other limit, if its carbon can also become graphite with no barrier, which may be too easy, the precursor alone first goes on depositing at 250 °C in rev-vdW-DF2. Only bare C atoms and chains become graphite, so any other fragments can jam the face, and delay that by over 100 K. Near or below the simulated amounts of N*, DFT's layers rebuild the face or react, so their saturation is unsure, and a real face may go on reacting.", "rev-vdW-DF2": 0.0, "r²SCAN+rVV10": 0.0, "optB88-vdW": 0.0, "RPBE": 0.0}, {"member": "Si2H6", "note": "Any metal from the precursor by itself grows at this compound face's rates, though it would soon cover the face, so such growth may be false. The precursor's carbon has no sink in the model's main runs, so any that stays shuts the face, and limits the growth by assumption. A lack of deposition by the precursor alone, or a window's upper end, is therefore no sign that it's stable. In the other limit, if its carbon can also become graphite with no barrier, which may be too easy, the precursor alone first goes on depositing at 250 °C in rev-vdW-DF2. Only bare C atoms and chains become graphite, so any other fragments can jam the face, and delay that by over 100 K.", "rev-vdW-DF2": 0.0, "r²SCAN+rVV10": 0.0, "optB88-vdW": 0.0, "RPBE": 0.0}, {"member": "Si3H8", "note": "Any metal from the precursor by itself grows at this compound face's rates, though it would soon cover the face, so such growth may be false. The precursor's carbon has no sink in the model's main runs, so any that stays shuts the face, and limits the growth by assumption. A lack of deposition by the precursor alone, or a window's upper end, is therefore no sign that it's stable. In the other limit, if its carbon can also become graphite with no barrier, which may be too easy, the precursor alone first goes on depositing at 250 °C in rev-vdW-DF2. Only bare C atoms and chains become graphite, so any other fragments can jam the face, and delay that by over 100 K.", "rev-vdW-DF2": 0.0, "r²SCAN+rVV10": 0.0, "optB88-vdW": 0.0, "RPBE": 0.0}, {"member": "SiCl4 and then H2", "note": "At 550 to 600 °C in rev-vdW-DF2; 625 to 650 °C in r²SCAN+rVV10 the deposit's ratio of Si to Hf is over an eighth off 1, so some or all of it is another silicide or the metal, though it counts as HfSi. Any metal from the precursor by itself grows at this compound face's rates, though it would soon cover the face, so such growth may be false. The precursor's carbon has no sink in the model's main runs, so any that stays shuts the face, and limits the growth by assumption. A lack of deposition by the precursor alone, or a window's upper end, is therefore no sign that it's stable. In the other limit, if its carbon can also become graphite with no barrier, which may be too easy, the precursor alone first goes on depositing at 250 °C in rev-vdW-DF2. Only bare C atoms and chains become graphite, so any other fragments can jam the face, and delay that by over 100 K. Growth counts as self-limited at 475 to 600 °C in optB88-vdW, though it's unlimited at a lower temperature. Only thresholds tell the two apart, so it may still rise in step with the dose. Near or below the simulated amounts of N*, DFT's layers rebuild the face or react, so their saturation is unsure, and a real face may go on reacting.", "rev-vdW-DF2": 0.0, "r²SCAN+rVV10": 0.0, "optB88-vdW": 0.0, "RPBE": 0.0}, {"member": "SiH2Cl2", "note": "Any metal from the precursor by itself grows at this compound face's rates, though it would soon cover the face, so such growth may be false. The precursor's carbon has no sink in the model's main runs, so any that stays shuts the face, and limits the growth by assumption. A lack of deposition by the precursor alone, or a window's upper end, is therefore no sign that it's stable. In the other limit, if its carbon can also become graphite with no barrier, which may be too easy, the precursor alone first goes on depositing at 250 °C in rev-vdW-DF2. Only bare C atoms and chains become graphite, so any other fragments can jam the face, and delay that by over 100 K. ", "rev-vdW-DF2": 0.0, "r²SCAN+rVV10": 0.0, "optB88-vdW": 0.0, "RPBE": 0.0}, {"member": "SiH2I2", "note": "Any metal from the precursor by itself grows at this compound face's rates, though it would soon cover the face, so such growth may be false. The precursor's carbon has no sink in the model's main runs, so any that stays shuts the face, and limits the growth by assumption. A lack of deposition by the precursor alone, or a window's upper end, is therefore no sign that it's stable. In the other limit, if its carbon can also become graphite with no barrier, which may be too easy, the precursor alone first goes on depositing at 250 °C in rev-vdW-DF2. Only bare C atoms and chains become graphite, so any other fragments can jam the face, and delay that by over 100 K. Near or below the simulated amounts of N*, DFT's layers rebuild the face or react, so their saturation is unsure, and a real face may go on reacting.", "rev-vdW-DF2": 0.0, "r²SCAN+rVV10": 0.0, "optB88-vdW": 0.0, "RPBE": 0.0}, {"member": "SiH3CH3", "note": "Any metal from the precursor by itself grows at this compound face's rates, though it would soon cover the face, so such growth may be false. The precursor's carbon has no sink in the model's main runs, so any that stays shuts the face, and limits the growth by assumption. A lack of deposition by the precursor alone, or a window's upper end, is therefore no sign that it's stable. In the other limit, if its carbon can also become graphite with no barrier, which may be too easy, the precursor alone first goes on depositing at 250 °C in rev-vdW-DF2. Only bare C atoms and chains become graphite, so any other fragments can jam the face, and delay that by over 100 K.", "rev-vdW-DF2": 0.0, "r²SCAN+rVV10": 0.0, "optB88-vdW": 0.0, "RPBE": 0.0}, {"member": "SiH3Cl", "note": "Any metal from the precursor by itself grows at this compound face's rates, though it would soon cover the face, so such growth may be false. The precursor's carbon has no sink in the model's main runs, so any that stays shuts the face, and limits the growth by assumption. A lack of deposition by the precursor alone, or a window's upper end, is therefore no sign that it's stable. In the other limit, if its carbon can also become graphite with no barrier, which may be too easy, the precursor alone first goes on depositing at 250 °C in rev-vdW-DF2. Only bare C atoms and chains become graphite, so any other fragments can jam the face, and delay that by over 100 K. ", "rev-vdW-DF2": 0.0, "r²SCAN+rVV10": 0.0, "optB88-vdW": 0.0, "RPBE": 0.0}, {"member": "SiH3N(CH3)2", "note": "Any metal from the precursor by itself grows at this compound face's rates, though it would soon cover the face, so such growth may be false. The precursor's carbon has no sink in the model's main runs, so any that stays shuts the face, and limits the growth by assumption. A lack of deposition by the precursor alone, or a window's upper end, is therefore no sign that it's stable. In the other limit, if its carbon can also become graphite with no barrier, which may be too easy, the precursor alone first goes on depositing at 250 °C in rev-vdW-DF2. Only bare C atoms and chains become graphite, so any other fragments can jam the face, and delay that by over 100 K.", "rev-vdW-DF2": 0.0, "r²SCAN+rVV10": 0.0, "optB88-vdW": 0.0, "RPBE": 0.0}, {"member": "SiH4", "note": "Any metal from the precursor by itself grows at this compound face's rates, though it would soon cover the face, so such growth may be false. The precursor's carbon has no sink in the model's main runs, so any that stays shuts the face, and limits the growth by assumption. A lack of deposition by the precursor alone, or a window's upper end, is therefore no sign that it's stable. In the other limit, if its carbon can also become graphite with no barrier, which may be too easy, the precursor alone first goes on depositing at 250 °C in rev-vdW-DF2. Only bare C atoms and chains become graphite, so any other fragments can jam the face, and delay that by over 100 K.", "rev-vdW-DF2": 0.0, "r²SCAN+rVV10": 0.0, "optB88-vdW": 0.0, "RPBE": 0.0}, {"member": "SiH4 and then H2", "note": "Any metal from the precursor by itself grows at this compound face's rates, though it would soon cover the face, so such growth may be false. The precursor's carbon has no sink in the model's main runs, so any that stays shuts the face, and limits the growth by assumption. A lack of deposition by the precursor alone, or a window's upper end, is therefore no sign that it's stable. In the other limit, if its carbon can also become graphite with no barrier, which may be too easy, the precursor alone first goes on depositing at 250 °C in rev-vdW-DF2. Only bare C atoms and chains become graphite, so any other fragments can jam the face, and delay that by over 100 K. Growth counts as self-limited at 450 to 475 and 550 to 650 °C in optB88-vdW, though it's unlimited at a lower temperature. Only thresholds tell the two apart, so it may still rise in step with the dose. Near or below the simulated amounts of N*, DFT's layers rebuild the face or react, so their saturation is unsure, and a real face may go on reacting.", "rev-vdW-DF2": 0.0, "r²SCAN+rVV10": 0.0, "optB88-vdW": 0.0, "RPBE": 0.0}, {"member": "SiHCl3 and then H2", "note": "At 550 to 650 °C in rev-vdW-DF2 the deposit's ratio of Si to Hf is over an eighth off 1, so some or all of it is another silicide or the metal, though it counts as HfSi. Any metal from the precursor by itself grows at this compound face's rates, though it would soon cover the face, so such growth may be false. The precursor's carbon has no sink in the model's main runs, so any that stays shuts the face, and limits the growth by assumption. A lack of deposition by the precursor alone, or a window's upper end, is therefore no sign that it's stable. In the other limit, if its carbon can also become graphite with no barrier, which may be too easy, the precursor alone first goes on depositing at 250 °C in rev-vdW-DF2. Only bare C atoms and chains become graphite, so any other fragments can jam the face, and delay that by over 100 K. Growth counts as self-limited at 425 to 650 °C in optB88-vdW, though it's unlimited at a lower temperature. Only thresholds tell the two apart, so it may still rise in step with the dose. Near or below the simulated amounts of N*, DFT's layers rebuild the face or react, so their saturation is unsure, and a real face may go on reacting.", "rev-vdW-DF2": 0.0, "r²SCAN+rVV10": 0.0, "optB88-vdW": 0.0, "RPBE": 0.0}], "agreement": {"margin": 25.0, "all methods but RPBE": {"on_each_member's_sign": {"agree": 0, "disagree": 0, "too_close_to_tell": 12}, "on_each_pair's_order": {"agree": 0, "disagree": 0, "too_close_to_tell": 66}}, "all methods": {"on_each_member's_sign": {"agree": 0, "disagree": 0, "too_close_to_tell": 12}, "on_each_pair's_order": {"agree": 0, "disagree": 0, "too_close_to_tell": 66}}, "r²SCAN+rVV10 against rev-vdW-DF2": {"on_each_member's_sign": {"agree": 0, "disagree": 0, "too_close_to_tell": 12}, "on_each_pair's_order": {"agree": 0, "disagree": 0, "too_close_to_tell": 66}, "mean_difference": 0.0, "mean_absolute_difference_as_percent_of_the_mean_size": null, "mean_absolute_difference_in_changes_between_members_as_percent_of_their_mean_size": null}, "optB88-vdW against rev-vdW-DF2": {"on_each_member's_sign": {"agree": 0, "disagree": 0, "too_close_to_tell": 12}, "on_each_pair's_order": {"agree": 0, "disagree": 0, "too_close_to_tell": 66}, "mean_difference": 0.0, "mean_absolute_difference_as_percent_of_the_mean_size": null, "mean_absolute_difference_in_changes_between_members_as_percent_of_their_mean_size": null}, "RPBE against rev-vdW-DF2": {"on_each_member's_sign": {"agree": 0, "disagree": 0, "too_close_to_tell": 12}, "on_each_pair's_order": {"agree": 0, "disagree": 0, "too_close_to_tell": 66}, "mean_difference": 0.0, "mean_absolute_difference_as_percent_of_the_mean_size": null, "mean_absolute_difference_in_changes_between_members_as_percent_of_their_mean_size": null}}}]}